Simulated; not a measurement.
{"series": "Grain boundaries in CoAl (CsCl type): the misorientation of the (310) twin, on other planes through [001]", "what_changes": "the plane's inclination to (310)", "about": "These values are gathered from the members' own records, and the series may have further members that aren't given here. A pair of members is compared in the methods that have both. The methods disagree on it if two put it in opposite orders, each by more than any stated margin, and it's otherwise too close to tell if one is within that margin. Signs are counted likewise. A percentage is null where the mean size is within the margin. Agreement between methods doesn't show that they're right.", "quantities": [{"quantity": "the boundary's energy, in J/m²"}, {"quantity": "the work of separation, in J/m²"}, {"quantity": "the excess volume, in Å³/Å²", "methods_and_checks": ["DFT at 0 K in the DFT code, on the lowest form that a search with potentials found, but for any that was set aside. The boundary has the crystal's own composition. The parted faces keep the boundary's repeat, with no larger reconstruction, and may keep part of the boundary. A larger repeat or a further search may find a weaker cut. Our energies of conducting compounds' boundaries have no lab check, as we found no usable measurement."]}]}